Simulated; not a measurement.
{"formula": "Na2GdIO6", "space_group": "P2_1/c", "property": "Bader charges", "method": {"name": "r²SCAN, with Bader's analysis of the density", "program": "our DFT code", "known_error": "In our tests on over 100 crystals, our DFT code's and VASP's mean charges of an element differed by 0.01 e in the median, and by about 0.3 e at most, in perchlorates, where our DFT code's match a calculation with all the electrons."}, "notes": ["A Bader charge is not an oxidation state: in a salt it's usually smaller, and in an alloy it also counts how the atoms share the space.", "Our own script averages the atoms' charges, and gives any maximum of the density on a bond between two like atoms of a non-metal or metalloid to those atoms.", "The values leave out spin–orbit coupling.", "The remaining notes are on the crystal's structure and ground state.", "The gap in r²SCAN is typically 20 to 30% too narrow, by our tests.", "r²SCAN can choose the wrong magnetic order, or give one to a crystal that really has none."], "caution": "The crystal's structure or ground state is in some doubt; see the notes after the results.", "values": {"mean_charges_e": {"Na": 0.89, "Gd": 2.21, "I": 3.71, "O": -1.28}, "mean_basin_volumes_Å3": {"Na": 8.4, "Gd": 14.5, "I": 8.2, "O": 14.8}}, "structure": {"cell": {"a": 5.602, "b": 5.728, "c": 9.764, "beta": 124.84}, "sites": [["Na", "4e", 0.2578, 0.0396, 0.7486], ["Gd", "2a", 0, 0, 0], ["I", "2d", 0.5, 0, 0.5], ["O", "4e", 0.1829, 0.0329, 0.276], ["O", "4e", 0.2731, 0.6818, 0.0446], ["O", "4e", 0.3787, 0.2295, 0.0532]], "relaxed_in": "r²SCAN", "starting_structure": "a guess, made by putting other elements into another crystal's structure, and relaxing or resizing it with learned potentials"}, "ground_state": {"method": "r²SCAN", "program": "our DFT code", "energy_above_hull_meV_per_atom": 0, "magnetic_order": "antiferromagnetic", "kind_of_order_is_decided_in_this_method": false}, "notes_on_the_results": {"notes": ["The remaining notes are on the crystal's structure and ground state.", "The magnetic order is undecided, since the lowest states are too close to rank with confidence.", "The gap depends on the order: in r²SCAN and on the same k-points, another state, with a net moment of 7.0 μB per formula unit, has a gap that is 0.16 eV narrower."]}, "run_times": {"this_property": ["Our DFT code, r²SCAN single point with Bader charges (20 atoms, 150 k-points, spin-polarised): 1.9 min on 16 vCPUs (Intel Xeon)."]}}